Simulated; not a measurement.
{"formula": "Ti2CuAl3", "space_group": "R-3m", "property": "a calculation that gave no result", "of": {"calculation": "a search for hops corrected by DFT", "settings": {"ion": "Al", "by": "interstitial", "directions": 1}}, "method": {"name": "a search for hops corrected by DFT, for the crystal as relaxed in r²SCAN", "program": "UPET 0.3.1, and the DFT code"}, "notes": ["The remaining notes are on the crystal's structure and ground state.", "r²SCAN can give a metal moments that are too large, or that the real one lacks, and can choose the wrong order."], "structure": {"cell": {"a": 5.152, "c": 11.84}, "sites": [["Ti", "6c", 0, 0, 0.379], ["Cu", "3a", 0, 0, 0], ["Al", "9d", 0.5, 0, 0.5]], "relaxed_in": "r²SCAN", "starting_structure": "a guess, made by putting other elements into another crystal's structure, and relaxing or resizing it with learned potentials"}, "ground_state": {"method": "r²SCAN", "program": "dft", "energy_above_hull_meV_per_atom": 0, "magnetic_order": "ferromagnetic"}, "notes_on_the_results": {"notes": ["No barrier is given for interstitial Al, since one candidate hop's saddle wasn't reached or wasn't sought, and the learned potential's rough energy halfway along it, 0.50 eV in this supercell, leaves open that this hop gives a lower path, once 0.29 eV is allowed for that energy's error. The search ran in the learned potential PET-OMat, in a supercell of 48 atoms that repeats every 9.9 Å, with the crystal's lattice held. The interstitial is neutral, since the crystal is a metal. As the potential relaxes it in this supercell, without DFT, the interstitial can rest in several forms. Form A is at (0.06, 0.13, 0.00), with 1 Cu at 2.24 Å, 5 Al at 2.45 to 2.82 Å and 3 Ti at 2.58 to 2.83 Å (1 atom of Cu has moved 1.7 Å). Form B, which is 0.38 eV higher, is at (0.19, 0.39, 0.06), with 1 Cu at 2.27 Å, 1 Ti at 2.28 Å and 3 Al at 2.44 to 2.63 Å (1 atom of Ti has moved 1.0 Å). In r²SCAN, form A is the lowest, and form B is 0.52 eV higher. Energies are counted from the interstitial's lowest form, and the potential's values, in the same supercell, are in brackets. Those values, all of the potential's other figures below and the lengths of the hops come from structures that the potential relaxed and DFT didn't. The interstitial's hops calculated in r²SCAN are one from form A to form A, in which 2 atoms move together, by 2.47 and 2.47 Å, with its saddle at 0.34 eV (0.40); one from form A to form A, in which 2 atoms move together, by 2.74 and 2.74 Å, at 0.35 eV (0.41); one from form A to form A, in which 2 atoms move together, by 2.14 and 2.14 Å, at 0.36 eV (0.40); another from form A to form A, in which 2 atoms move together, by 2.74 and 2.74 Å, at 0.36 eV (0.41); one from form A to form B, in which 2 atoms move together, by 2.14 and 2.07 Å, at 0.63 eV (0.53); one from form A to form B, in which 2 atoms move, but not in step, by 2.47 and 2.07 Å, at 0.63 eV (0.55). The potential's own energies, on structures that it relaxed and DFT didn't, give 0.40 eV in this supercell. Taken as they stand, DFT's give a path in the (0 1 −1) plane at 0.34 eV. That figure is at best an upper limit, and doesn't count as a value. As the potential relaxes it, form A has equivalent places 0.6 Å apart, which the search counts as one. No saddle was sought for the step between them, so if the path needs that step, the barrier may be higher. In the supercell the potential has 0.41 eV for the saddle that limits its own easiest path, and on the same structures, with no atom moved, a second potential, MACE-MPA-0, has 0.40 eV."]}, "run_times": {"this_calculation": ["The learned potential PET-OMat, relaxations and nudged elastic bands for an interstitial's hops, then single points of the smaller cell in MACE-MPA-0 (49 atoms, at least 28 paths, minima and saddles relaxed again with 289 atoms): 2.1 h on 16 vCPUs (AMD EPYC).", "The learned potential PET-OMat, finite-difference Hessian to precondition DFT's steps, 8 runs (49 atoms): 24 to 43 s each on 4 vCPUs, summing to 4.0 min.", "r²SCAN single point, 18 runs (49 atoms, 80 k-points, spin-polarised): 79 s to 4.9 min each on 16 vCPUs, summing to 48 min.", "Together these used 46 vCPU-hours."]}}